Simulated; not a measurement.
{"formula": "BaReF8", "space_group": "P4/nmm", "property": "effective masses", "method": {"name": "r²SCAN without spin–orbit coupling or phonons, as the bare bands' conductivity masses, averaged over each edge's carriers at 300 K", "program": "The DFT code and BoltzTraP2 26.3.1"}, "notes": ["A carrier's mass is the harmonic mean over directions.", "The distance to the next band is the least at one k-point, among the states within 0.1 eV of the edge.", "Spin–orbit coupling on its heavy atoms can change the masses markedly.", "The moments are held in their order, which a real crystal may have lost at 300 K. Another order, even of nearly the same energy, can halve or double a heavy mass.", "Values are capped at 50 mₑ. A heavier mass is only rough, and the interpolation's noise can make it far too light.", "The remaining notes are on the crystal's structure and ground state.", "The magnetic orders were compared without spin–orbit coupling, which is strong on Re, and can change which is lowest.", "r²SCAN can choose the wrong magnetic order, or give one to a crystal that really has none."], "caution": "Some of these results are doubtful; see the notes after them.", "values": {"electron_mass_mₑ": "over 50", "electron_masses_by_direction_mₑ": {"in the ab plane": "over 50", "along c": "over 50"}, "electron_density_of_states_mass_mₑ": 26, "effective_density_of_conduction_states_at_300_K_per_cm3": 3.3e+21, "distance_to_the_next_conduction_band_of_its_spin_eV": 0.0, "hole_mass_mₑ": "over 50", "hole_masses_by_direction_mₑ": {"in the ab plane": "over 50", "along c": "over 50"}, "hole_density_of_states_mass_mₑ": 33, "effective_density_of_valence_states_at_300_K_per_cm3": 4.8e+21, "distance_to_the_next_valence_band_of_its_spin_eV": 0.0}, "structure": {"origin_choice": 2, "cell": {"a": 7.249, "c": 4.915}, "sites": [["Ba", "2a", 0.75, 0.25, 0], ["Re", "2c", 0.25, 0.25, 0.397], ["F", "8i", 0.25, 0.0219, 0.5968], ["F", "8j", 0.0911, 0.0911, 0.1796]], "relaxed_in": "r²SCAN", "starting_structure": "a guess, made by putting other elements into another crystal's structure, and relaxing or resizing it with learned potentials"}, "ground_state": {"method": "r²SCAN", "program": "dft", "energy_above_hull_meV_per_atom": 0, "magnetic_order": "antiferromagnetic"}, "notes_on_the_results": {"notes": ["Electrons: 150 mₑ in the ab plane and 10000 along c, with a harmonic mean of 220. Their density-of-states mass, with all bands and valleys, is 26.0 mₑ. At the edge's own wavevector, the next band of its spin lies 0.02 eV higher. Among the states within 0.1 eV of the edge, that vertical distance falls to zero.", "Holes: 110 mₑ in the ab plane and 160 along c, with a harmonic mean of 130. Their density-of-states mass, with all bands and valleys, is 33.1 mₑ. Two bands of one spin meet at the edge, to within 5 meV.", "The gap of these bands, 1.85 eV, is well under HSE06's, 3.31, so their edges may be other states than the real ones, or have other shapes.", "The magnetic cell is twice as large as the crystal's primitive cell. That folds the bands, so the next band can be the same one, brought from another wavevector.", "The remaining notes are on the crystal's structure and ground state.", "Without a U, the gap in r²SCAN of a compound with moments on an open d shell can be several times too narrow."], "on_the_method": {"known_error": "We have no test on magnets or on bands as narrow as its electrons' and holes', whose masses depend strongly on the functional, and whose real carriers often hop as small polarons."}}, "run_times": {"this_property": ["r²SCAN single point with band energies, 5 runs (40 atoms, 72 k-points, spin-polarised): from 16 s (bands at 1 k-point) to 5.6 min (bands at 320 k-points) on 16 vCPUs, summing to 12 min.", "BoltzTraP2, band interpolation and Boltzmann transport (40 atoms, 8 bands, 24 irreducible k-points): 3 s on 4 vCPUs (AMD EPYC).", "Together these used 3.3 vCPU-hours."]}}